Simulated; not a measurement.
{"title": "Ordered monolayers of R–SH (R = octyl) on bare Ta(110)", "method": "Plane-wave PAW DFT in VASP 6.6.1, at 0 K with no vibrations. rev-vdW-DF2 relaxed the structures, and r²SCAN+rVV10, optB88-vdW and BEEF-vdW are single points on those. The three vdW-DFs use VASP's recommended PAW datasets at 500 eV, and r²SCAN+rVV10 harder ones at 600 eV. The single points have real-space projectors, a dipole correction and on a metal a finer mesh of k-points than the relaxations. Smearing is Gaussian, of 0.15 eV on a metal and otherwise 0.03, and energies are extrapolated to none. At each density, rigid molecules with extended chains were packed from random starts, the learned potential PET-MAD-S with D3 relaxed and varied the best of those, and DFT relaxed the lowest few. The free molecule is the lowest of up to four conformers, with its chain extended.", "known_errors": "This kind of calculation missed our marks against measured monolayers, each of which was compared at its measured density, or else at the one with the lowest energy per molecule. For 33 layers the change of work function was off by 0.5 to 0.6 eV (69 to 87%, by the functional), mostly too negative, which is about as poor as guessing one value. Only 8 of those were measured from a clean face, and there rev-vdW-DF2 was off by 0.4 eV (56%). The tilts of 22 were off by 23° (109%), mostly too large. The thicknesses of 13 were off by 18%, and the densities of 18 by 19%, both mostly too small. The energies are unchecked. A second, harder search of 55 random layers found a packing over 0.1 eV lower for 3 of them, by up to 0.3 eV (16%). It moved their changes of work function, which depend strongly on the packing, by about 0.14 eV (12%) on average, and by up to 1.6 eV. Finer k-points moved 16 layers' energies by at most 0.02 eV (0.3% on average). The layer is a perfect crystal with at most three molecules in its cell, on a flat face. So small a cell can space the heads unevenly, which overstates a layer's crowding. A real layer has disordered chains, domains and pinholes, and may rebuild the face, as thiolates do on Cu, Ag and Au by binding adatoms. The search started from the stated form of the head, with acidic protons free to move, so another form may be lower. No barrier to forming the layer, or to its falling apart, was calculated. The energies leave out the entropy that a gas loses on binding, and any solvent, so they don't by themselves say which density forms. ", "face": {"name": "bare Ta(110)", "made": "The slab was cut from the bulk crystal, with 4 atomic layers. The lowest 2 are held at the bulk's places. It keeps the lattice constants of r²SCAN+rVV10, and was relaxed again in each layer's own cell."}, "molecule": {"formula": "C₈H₁₈S", "smiles": "SCCCCCCCC", "R": "octyl"}, "equation": "R–SH → RS* + ½ H₂", "notation": "* marks what is on the face, and a negative energy is downhill from the clean face and the gas. A tilt is from the face's normal, and the thickness runs from the clean face's highest atom to each molecule's highest, both other than H, and is averaged over the cell's molecules. The change of work function is that of the vacuum level over the face, against that under the slab.", "layers": [{"molecules_per_nm²": 5.21, "area_per_molecule_Å²": 19.2, "molecules_in_the_cell": 2, "k_points": "6×8", "energy_of_the_equation_per_molecule_eV": {"rev-vdW-DF2": -3.18, "r²SCAN+rVV10": -3.48, "optB88-vdW": -3.37, "BEEF-vdW": -2.66}, "energy_per_area_in_rev-vdW-DF2_eV_per_nm²": -16.6, "change_of_work_function_eV": {"rev-vdW-DF2": -2.59, "r²SCAN+rVV10": -2.78, "optB88-vdW": -2.55, "BEEF-vdW": -2.52}, "work_function_of_the_clean_slab_eV": {"rev-vdW-DF2": 5.02, "r²SCAN+rVV10": 5.02, "optB88-vdW": 4.99, "BEEF-vdW": 5.01}, "tilt_of_each_tail_degrees": [28, 31], "thickness_Å": 11.0, "gauche_bonds_within_the_cell's_tails": 0, "each_molecule's_bonds_to_the_face_Å": ["S–Ta 2.41, S–Ta 2.47, S–Ta 2.67, S–Ta 2.71", "S–Ta 2.44, S–Ta 2.46, S–Ta 2.52"], "packings_relaxed_with_the_potential": 80, "DFT's_other_packings_above_it_eV_per_molecule": [0.0, 0.06]}, {"molecules_per_nm²": 4.35, "area_per_molecule_Å²": 23.0, "molecules_in_the_cell": 1, "k_points": "8×10", "energy_of_the_equation_per_molecule_eV": {"rev-vdW-DF2": -3.37, "r²SCAN+rVV10": -3.66, "optB88-vdW": -3.53, "BEEF-vdW": -3.0}, "energy_per_area_in_rev-vdW-DF2_eV_per_nm²": -14.6, "change_of_work_function_eV": {"rev-vdW-DF2": -2.42, "r²SCAN+rVV10": -2.59, "optB88-vdW": -2.38, "BEEF-vdW": -2.35}, "work_function_of_the_clean_slab_eV": {"rev-vdW-DF2": 5.03, "r²SCAN+rVV10": 5.01, "optB88-vdW": 4.99, "BEEF-vdW": 5.01}, "tilt_of_each_tail_degrees": [38], "thickness_Å": 10.2, "gauche_bonds_within_the_cell's_tails": 0, "each_molecule's_bonds_to_the_face_Å": ["S–Ta 2.42, S–Ta 2.42, S–Ta 2.76, S–Ta 2.76"], "packings_relaxed_with_the_potential": 58, "DFT's_other_packings_above_it_eV_per_molecule": [0.02, 0.02]}, {"molecules_per_nm²": 3.72, "area_per_molecule_Å²": 26.8, "molecules_in_the_cell": 2, "k_points": "4×8", "energy_of_the_equation_per_molecule_eV": {"rev-vdW-DF2": -3.4, "r²SCAN+rVV10": -3.71, "optB88-vdW": -3.55, "BEEF-vdW": -3.02}, "energy_per_area_in_rev-vdW-DF2_eV_per_nm²": -12.7, "change_of_work_function_eV": {"rev-vdW-DF2": -2.13, "r²SCAN+rVV10": -2.28, "optB88-vdW": -2.1, "BEEF-vdW": -2.05}, "work_function_of_the_clean_slab_eV": {"rev-vdW-DF2": 4.99, "r²SCAN+rVV10": 5.01, "optB88-vdW": 4.99, "BEEF-vdW": 5.01}, "tilt_of_each_tail_degrees": [46, 50], "thickness_Å": 9.1, "gauche_bonds_within_the_cell's_tails": 0, "each_molecule's_bonds_to_the_face_Å": ["S–Ta 2.42, S–Ta 2.43, S–Ta 2.70, S–Ta 2.82", "S–Ta 2.42, S–Ta 2.42, S–Ta 2.72, S–Ta 2.76"], "packings_relaxed_with_the_potential": 78, "DFT's_other_packings_above_it_eV_per_molecule": [0.0, 0.09]}], "between_the_densities": {"molecules_per_nm²_with_the_lowest_energy_per_molecule": {"rev-vdW-DF2": 3.72, "r²SCAN+rVV10": 3.72, "optB88-vdW": 3.72, "BEEF-vdW": 3.72}, "one_density_is_within_0.05_eV_of_the_lowest_in_every_method": true, "energy_of_each_added_molecule_eV": {"from 3.72 to 4.35 per nm²": {"rev-vdW-DF2": -3.2, "r²SCAN+rVV10": -3.3, "optB88-vdW": -3.5, "BEEF-vdW": -2.9}, "from 4.35 to 5.21 per nm²": {"rev-vdW-DF2": -2.3, "r²SCAN+rVV10": -2.6, "optB88-vdW": -2.5, "BEEF-vdW": -1.0}}, "note": "An added molecule's energy is a small difference between two layers, which magnifies their errors several times."}, "structure_of_one_layer": {"molecules_per_nm²": 4.35, "cell_Å": [[4.754, 2.689, 0.0], [-3.803, 2.689, 0.0], [0.0, 0.0, 36.0]], "atoms_Å": ["Ta 0.95 1.34 1.00 held", "Ta 1.90 2.69 3.33 held", "Ta -1.88 1.38 5.64", "Ta -0.96 2.69 8.08", "Ta 0.00 4.03 1.00 held", "Ta 0.00 0.00 3.33 held", "Ta 0.95 1.35 5.68", "Ta 1.97 2.79 7.91", "Ta -1.90 1.34 1.00 held", "Ta -0.95 2.69 3.33 held", "Ta -0.03 4.00 5.63", "Ta -0.07 -0.09 7.90", "S 0.94 1.34 9.56", "C 1.07 1.15 11.41", "C 2.41 1.65 11.94", "C 2.60 1.27 13.41", "C 3.93 1.74 14.00", "C 4.12 1.31 15.45", "C 5.44 1.79 16.06", "C 5.63 1.35 17.52", "C 6.94 1.86 18.12", "H 0.94 0.07 11.57", "H 0.21 1.69 11.84", "H 2.48 2.74 11.80", "H 3.22 1.22 11.33", "H 2.52 0.17 13.52", "H 1.77 1.69 14.02", "H 4.00 2.84 13.92", "H 4.76 1.33 13.38", "H 3.28 1.70 16.06", "H 4.06 0.21 15.52", "H 6.28 1.41 15.45", "H 5.50 2.89 16.00", "H 5.59 0.25 17.57", "H 4.77 1.71 18.12", "H 6.97 2.96 18.12", "H 7.06 1.53 19.17", "H 7.81 1.50 17.55"]}, "run_times": ["rev-vdW-DF2 relaxation of a molecule in VASP, with the learned potential PET-MAD-S choosing the steps, 2 runs (27 atoms): 268 to 273 s each on 32 vCPUs (AMD EPYC).", "single points of a molecule in VASP, in rev-vdW-DF2, optB88-vdW, BEEF-vdW (27 atoms): 271 s on 32 vCPUs (AMD EPYC).", "single points of a molecule in VASP, in r²SCAN+rVV10 (27 atoms): 659 s on 32 vCPUs (AMD EPYC).", "rev-vdW-DF2 relaxation of a molecule in VASP, with the learned potential PET-MAD-S choosing the steps (2 atoms): 160 s on 8 vCPUs (AMD EPYC).", "single points of a molecule in VASP, in rev-vdW-DF2, optB88-vdW, BEEF-vdW (2 atoms): 206 s on 8 vCPUs (AMD EPYC).", "single points of a molecule in VASP, in r²SCAN+rVV10 (2 atoms): 183 s on 8 vCPUs (AMD EPYC).", "search over packings with the learned potential PET-MAD-S and D3, 2 runs (72 to 80 atoms): 382 to 439 s each on 32 vCPUs (AMD EPYC, Intel Xeon).", "rev-vdW-DF2 relaxation in VASP, with the learned potential PET-MAD-S choosing the steps, 6 runs (72 to 80 atoms): 836 to 2,589 s each on 32 vCPUs (AMD EPYC, Intel Xeon).", "rev-vdW-DF2 relaxation in VASP, with the learned potential PET-MAD-S choosing the steps, 12 runs (12 to 38 atoms): 459 to 2,269 s each on 16 vCPUs (AMD EPYC, Intel Xeon).", "single points in VASP, in rev-vdW-DF2, optB88-vdW, BEEF-vdW, 5 runs (72 to 80 atoms): 1,987 to 3,256 s each on 32 vCPUs (AMD EPYC, Intel Xeon).", "single points in VASP, in rev-vdW-DF2, optB88-vdW, BEEF-vdW, 7 runs (12 to 38 atoms): 1,430 to 4,315 s each on 16 vCPUs (AMD EPYC).", "single points in VASP, in r²SCAN+rVV10, 6 runs (12 to 80 atoms): 1,883 to 4,912 s each on 32 vCPUs (AMD EPYC, Intel Xeon).", "single points in VASP, in rev-vdW-DF2, with spin, 2 runs (72 to 80 atoms): 574 to 627 s each on 32 vCPUs (AMD EPYC, Intel Xeon).", "search over packings with the learned potential PET-MAD-S and D3 (38 atoms): 199 s on 16 vCPUs (AMD EPYC).", "single points in VASP, in rev-vdW-DF2, with spin (38 atoms): 965 s on 16 vCPUs (AMD EPYC)."]}